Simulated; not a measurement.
{"property": "energy of a planar fault", "host": "ZnO", "host_structure": "wurtzite", "fault": "inversion domain boundary of Holt's type on (1 0 -1 0)", "series": ["The inversion domain boundary of Holt's type on (1 0 -1 0) in wurtzite crystals", "Planar faults in wurtzite ZnO"], "definition": "The energy is the excess over the perfect crystal, for each unit of the fault's area. The two elements change places across the boundary, so that as built like atoms bond, as many of each.", "method": "r²SCAN, with plane waves and PAW, in a periodic cell with no vacuum. The learned potential PET-MAD relaxed 4 shaken starts. None of those settled as this fault. r²SCAN relaxed the ideal structure, with the atoms and the cell's third vector free. No atom was added or removed.", "known_errors": "Boundaries of this sort haven't been checked against measurements. Cells half as long again moved 14 faults' energies by 1.2 mJ/m² (0.5%) on average, and at most by 9 (2.5%). A search with about three times the starts changed none of 19 boundaries drawn at random.", "fault_energy_mJ_per_m2": null, "no_result": "It isn't stable in r²SCAN in this cell: it slid to another structure, or to the perfect crystal.", "starts_on_the_coarser_mesh_r2SCAN": [{"start": "the ideal structure", "atoms": 88, "energy_mJ_per_m2": 167, "sideways_move_from_the_ideal_ang": 2.55, "ended": "as another structure"}], "perfect_crystal_r2SCAN": {"space_group": "P6_3mc (186)", "unstrained_cell_to_which_the_indices_refer": {"a_ang": 3.236, "b_ang": 3.236, "c_ang": 5.212, "alpha": 90.0, "beta": 90.0, "gamma": 120.0}, "bulk_modulus_at_fixed_shape_and_sites_GPa": 150, "unstrained_gap_eV": 1.26, "atoms": [{"element": "Zn", "neighbours_ang": "3 O at 1.971, 1 O at 1.979", "bader_charge_e": 1.29}, {"element": "O", "neighbours_ang": "3 Zn at 1.971, 1 Zn at 1.979", "bader_charge_e": -1.29}]}, "run_times": ["r²SCAN relaxation of the perfect crystal, in the DFT code (4 atoms): 13 s on 8 vCPUs (AMD EPYC).", "a search of a boundary's structures on the learned potential PET-MAD (88 atoms): 53 s on 16 vCPUs (AMD EPYC).", "r²SCAN relaxation of a fault, with single points of it and of the perfect crystal, in the DFT code (88 atoms): 2,299 s on 16 vCPUs (AMD EPYC 9755)."]}